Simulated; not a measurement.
{"formula": "Rb3TiF8", "space_group": "Cmcm", "property": "magnetic ground state among collinear orders", "method": {"name": "r²SCAN", "program": "dft", "known_error": "On insulators without a U in our tests, it told rightly whether a magnet has a net moment or is an antiferromagnet in 124 of 135, missed measured ordered moments by 0.4 μB on average, and gave an order to 9 of 22 that really have none. Its competing phases and elements may have used any of our builds. Put on one zero, their energies agreed within 0.13 meV per atom in nine of ten, but about one magnetic run in fifty ended in another state."}, "notes": ["The moments are spins alone, and a site's is that within a sphere whose radius is about 0.4 of its atom's shortest bond.", "A label such as F1 counts that element's sites, in the structure's order.", "Where the moments lie on non-metals, the gap in r²SCAN can be far narrower than a hybrid functional's."], "caution": "Some of these results are doubtful; see the notes after them.", "values": {"magnetic_order": "ferromagnetic", "kind_of_order_is_decided_in_this_method": false, "net_moment_μB_per_formula_unit": 1.0, "magnetisation_T": 0.051, "site_moments_μB": {"F1": 0.48}, "list_of_orders": [{"order": "spins opposed in all of the F1–F1 pairs at 3.20 Å and none at 7.39 Å", "energy_meV_per_magnetic_atom": -0.3}, {"order": "spins opposed in all of the F1–F1 pairs at 3.20 Å and half at 7.39 Å", "energy_meV_per_magnetic_atom": 0.0}, {"order": "spins opposed in all of the F1–F1 pairs at 3.20 Å and all at 7.39 Å", "energy_meV_per_magnetic_atom": 0.0}, {"order": "spins opposed in half of the F1–F1 pairs at 3.20 Å and all at 7.39 Å", "energy_meV_per_magnetic_atom": 0.0}, {"order": "parallel spins", "energy_meV_per_magnetic_atom": 0}]}, "structure": {"cell": {"a": 8.239, "b": 16.106, "c": 6.836}, "sites": [["Rb", "4c", 0, 0.1931, 0.25], ["Rb", "8g", 0.2507, 0.4223, 0.25], ["Ti", "4c", 0, 0.6677, 0.25], ["F", "8f", 0, 0.0595, 0.4841], ["F", "8f", 0, 0.3377, 0.0253], ["F", "8g", 0.1583, 0.7512, 0.25], ["F", "8g", 0.1641, 0.5873, 0.25]], "relaxed_in": "r²SCAN", "starting_structure": "a guess, made by putting other elements into another crystal's structure, and relaxing or resizing it with learned potentials"}, "ground_state": {"method": "r²SCAN", "program": "dft", "energy_above_hull_meV_per_atom": 33}, "notes_on_the_results": {"notes": ["By their coarse meshes of k-points, the list's energies can be several meV off.", "The lowest orders that were compared lie within 1 meV per magnetic atom of each other, so in this method the crystal would order only below about 10 K, if at all, unless other pairs of spins couple more strongly.", "The magnetic order is undecided, since the lowest states are too close to rank with confidence. One of them has opposed spins and no net moment, and the values are for another.", "This is the lowest state found from 18 collinear starts. The list's distances and energies, per magnetic atom, are from rougher runs with fewer k-points, on the structure relaxed from parallel spins. With the full k-points, and relaxed only where that promised a gain, the best other state lies within 0.1 meV per magnetic atom of it. The gap depends on the order: in r²SCAN and on the same k-points, another state, with opposed spins and no net moment, has a gap that is 0.11 eV wider. The list leaves out further states, from 0.0 up. The atoms that count as magnetic here are 1/4 of the F."]}}